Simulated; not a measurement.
{"material": "P6₃/mmc AlTi₄N₃(0001) on Pnma LaInO₃(110)", "family": "metals on semiconductors and insulators", "design": {"substrate": "LaInO3", "film": "AlTi4N3", "fit": 1}, "method": "One abrupt interface between two stoichiometric slabs in vacuum, at 0 K, with the film strained to the substrate. Indices are on the axes of each space group's standard setting. Each crystal was relaxed beforehand in r²SCAN+rVV10 in VASP. The learned potential PET-MAD ranked its faces and endings, and with D3 chose the arrangement, and but for magnetic metals and some other magnets set the film's thinning and inner displacements and each slab's far face, which DFT holds as they are. r²SCAN+rVV10 in our DFT code (PAW, 480 eV, dipole correction) relaxed up to 6 Å on each side of the interface, and the same atoms of each slab alone, for up to three pairs of endings. The values are those of the pair with the highest work of separation less the cost of its two cuts, which is the potential's less what the bare slabs gain in DFT. Band edges are those of the unstrained bulk crystals in HSE06, plus any spin–orbit shift from r²SCAN in VASP, lined up by the atoms' potentials in each slab's middle, and followed to the interface along any field there.", "check_against_measurements": {"summary": "The barriers were compared with published measurements on 249 pairs, whatever face was measured and with a pair's two barriers related by its measured gap, and were 0.45 eV off for electrons and 0.53 for holes (root mean square), with the largest misses on wide gaps. Their differences between two substrates under one metal beat predicting none, though for electrons only narrowly without the gaps of over 5 eV, but those between two metals on one substrate didn't: they were 0.44 eV off against 0.38, though 70% of those measured at 0.2 eV or more had the right sign. The works were compared with those of 62 pairs, mostly from liquid drops on ceramics or glass and then raised by 28% (the median by which the solid metals' calculated surface energies exceed their liquids' measured surface tensions), and were 0.76 J/m² too high on average, most of all on nitrides, SiC and diamond, and their differences were worse than predicting none (1.04 against 0.54 J/m²). The dipole is unchecked. Where two metals' barriers were calculated to differ by 0.65 eV or more, the measured difference was typically a third of that, so a ranking of metals is the calculation's, and may not hold in real contacts. The 25 electron barriers that were calculated at 0.6 eV or less, with 1.5 eV or more for holes, were 0.5 eV too low on average. About a fifth of the library was added after this comparison: most of its magnets, ordered alloys and semimetals, every crystal of over 24 atoms, and those with Pr, Nd or a noble gas. Eleven electron barriers with those metals, seven of them Cr's, were then 0.77 eV off, or 0.43 without Cr on BN, which was 2.2 eV too low. Three more were stopped unfinished.", "properties": {"electron barrier": {"bar": "missed, with an error in a change of substrate of 0.63 eV, against a bar of 0.40 and 1.31 for predicting no change", "least_change_taken_as_resolved": "0.65 eV"}, "hole barrier": {"bar": "missed, with an error in a change of substrate of 0.80 eV, against a bar of 0.40 and 1.71 for predicting no change", "least_change_taken_as_resolved": "0.8 eV"}}, "failed": {"a barrier's change between two metals on one substrate": "an error of 0.44 eV, against a bar of 0.40 and 0.38 for predicting no change", "work of separation": "an error in a change of 1.04 J/m², against a bar of 0.45 and 0.54 for predicting no change"}}, "known_limit": "Against measurements of liquid metals on crystals with a gap, this method's works of separation did worse than predicting no change. They are those of ideal, clean faces, and can be many times the measured ones, above all on diamond, SiC and nitrides.", "warnings": ["Nothing tests how far the two crystals would react in time, or whether this interface could be grown. Other faces, endings or oxygen contents can give very different values."], "caution": "Some of these results are doubtful; see the notes after them.", "substrate": {"formula": "LaInO3", "space_group": "Pnma", "lattice_lengths_A": [5.941, 8.227, 5.723], "face": "(110)", "cells_in_the_ending": 1, "outer_planes_before_relaxing": "O₂, LaO at 0.6 Å, In₂ at 1.4 Å, LaO at 2.2 Å (the cut goes through a plane of LaO₃, and leaves it partly filled, with O₂)", "on_the_relaxed_bare_face": "each element's outermost atom lies at a depth of 0.0 Å for O, 0.4 Å for La and 1.3 Å for In", "hse06_gap_eV": 4.35, "r2scan_rvv10_gap_without_spin_orbit_coupling_eV": 3.51, "spin_orbit_coupling_included": true, "bare_ionisation_energy_eV": 6.92, "bare_electron_affinity_eV": 2.57}, "film": {"formula": "AlTi4N3", "space_group": "P6_3/mmc", "lattice_lengths_A": [2.978, 2.978, 23.392], "face": "(0001)", "cells_in_the_ending": 1, "outer_planes_before_relaxing": "Ti, N at 1.2 Å, Ti at 2.4 Å", "on_the_relaxed_bare_face": "each element's outermost atom lies at a depth of 0.0 Å for Ti, 1.2 Å for N and 9.6 Å for Al", "note": "The lattice lengths are the unstrained crystal's, and the bare levels the strained film's.", "bare_work_function_eV": 4.93}, "fit": "8 cells of AlTi₄N₃(0001) on 1 of LaInO₃(110), with [11-20] along [001], in 58.1 Å² and 144 atoms; the film is strained by −1.7% and −3.9% in the plane and +1.9% along its normal", "values": {"electron_barrier_eV": 1.28, "hole_barrier_eV": 3.07, "work_of_separation_J_per_m2": 3.57, "shortest_distance_across_A": 2.0, "interface_dipole_eV": 1.08}, "standard_errors": {}, "definitions": {"electron_barrier_eV": "The substrate's conduction edge less the Fermi level.", "hole_barrier_eV": "The Fermi level less the substrate's valence edge.", "work_of_separation_J_per_m2": "The energy to part the interface into two relaxed slabs, with the film still strained.", "shortest_distance_across_A": "The shortest distance between an atom of the substrate and one of the film.", "interface_dipole_eV": "How far joining raises the film's levels against the substrate's, from where a common vacuum level puts them."}, "search": ["the learned potential PET-MAD, with D3's dispersion, relaxed 64 placings of 4 pairs of endings, and has a work of separation of 3.94 J/m² for this one", "LaInO₃ ends, before relaxing and in one cell of its face, in O₂, LaO at 0.6 Å, In₂ at 1.4 Å, LaO at 2.2 Å (the cut goes through a plane of LaO₃, and leaves it partly filled, with O₂)", "AlTi₄N₃ ends, before relaxing and in one cell of its face, in Ti, N at 1.2 Å, Ti at 2.4 Å"], "other_endings": ["in the same DFT with LaInO₃ ending in La, O₂ at 0.4 Å, O at 0.8 Å, In₂ at 1.5 Å (the cut goes through a plane of LaO₄, and leaves it partly filled, with O₂), which ranks 0.23 J/m² behind: electron barrier 0.87 eV, hole barrier 3.48 eV, dipole +2.49 eV and work of separation 3.31 J/m², with a bare ionisation energy of 5.92 eV for LaInO₃ and Ti–O nearest across (its joined cell's furthest atom, of O, moved 1.93 Å; less sure, for a rearranged joined cell and the start of a reaction or of mixing)"], "bonding": "shortest distance across 2.00 Å (Ti–O, the film's atom first); contacts within 1.17 times their covalent radii and 0.7 Å of both atoms' shortest: Ti–O 15.5 per nm² at 2.00–2.17 Å, Ti–In 5.2 per nm² at 2.61–3.16 Å", "structure": {"cell_A": [[5.723, 0.0, 0.0], [0.0, 10.147, 0.0], [0.0, 0.0, 44.8]], "symbols": "O O La O In In O La O O O O La O In In O La O O O O La O In In O La O O O O La O In In O La O O O O La O In In O La O O O O La O In In O La O O O O La O In In O La O O O O La O In In O La O O Al Ti N Ti N Ti N Ti Al Ti N Ti N Ti N Ti Al Ti N Ti N Ti N Ti Al Ti N Ti N Ti N Ti Al Ti N Ti N Ti N Ti Al Ti N Ti N Ti N Ti Al Ti N Ti N Ti N Ti Al Ti N Ti N Ti N Ti", "substrate_atoms": 80, "positions_from_the_learned_potential_A": [[0.67, 5.76, 6.97], [3.66, 7.59, 7.47], [2.81, 5.47, 7.4], [4.09, 3.31, 7.58], [2.74, 2.13, 8.46], [5.56, 7.08, 8.25], [1.36, 0.71, 8.78], [2.85, 8.9, 9.23], [1.98, 3.94, 9.27], [4.51, 5.69, 9.54], [1.66, 6.86, 9.55], [5.19, 8.66, 9.65], [5.44, 3.56, 9.59], [4.03, 1.36, 9.96], [0.09, 0.33, 10.59], [2.76, 5.37, 10.72], [1.78, 9.39, 11.36], [0.08, 7.26, 11.6], [0.68, 2.16, 11.56], [3.95, 3.88, 11.8], [1.1, 5.12, 12.0], [3.49, 6.89, 12.07], [2.97, 1.73, 12.14], [4.63, 9.8, 12.37], [2.86, 8.69, 13.06], [0.0, 3.62, 13.06], [1.12, 7.6, 13.72], [2.77, 5.47, 14.01], [2.21, 0.37, 14.04], [4.6, 2.17, 14.22], [1.74, 3.33, 14.31], [5.07, 5.13, 14.48], [5.63, 0.03, 14.52], [3.98, 8.05, 14.8], [0.0, 6.96, 15.47], [2.86, 1.88, 15.47], [1.74, 5.86, 16.13], [0.09, 3.74, 16.41], [0.65, 8.78, 16.45], [3.98, 0.43, 16.63], [1.12, 1.59, 16.71], [3.52, 3.39, 16.89], [2.95, 8.44, 16.93], [4.6, 6.31, 17.21], [2.86, 5.22, 17.88], [0.0, 0.14, 17.88], [1.12, 4.12, 18.54], [2.77, 2.0, 18.82], [2.21, 7.04, 18.86], [4.6, 8.84, 19.04], [1.74, 10.0, 19.12], [5.07, 1.65, 19.3], [5.63, 6.7, 19.34], [3.98, 4.57, 19.62], [0.0, 3.48, 20.28], [2.86, 8.55, 20.28], [1.68, 2.29, 20.96], [0.1, 0.28, 21.22], [0.75, 5.31, 21.19], [3.97, 7.18, 21.59], [1.11, 8.32, 21.49], [3.49, 10.03, 21.71], [3.0, 4.93, 22.06], [4.61, 2.72, 22.06], [2.79, 1.69, 22.68], [0.1, 6.81, 22.56], [1.09, 0.57, 23.5], [2.94, 8.64, 23.56], [2.1, 3.42, 23.72], [4.99, 5.16, 23.77], [1.95, 6.56, 23.7], [5.22, 8.13, 24.28], [5.65, 2.92, 24.15], [4.01, 0.86, 24.32], [0.0, 9.92, 25.45], [2.9, 1.24, 26.07], [1.45, 8.0, 26.85], [0.52, 6.17, 25.48], [0.12, 4.12, 26.94], [4.37, 6.6, 27.01], [1.46, 3.26, 37.83], [0.02, 2.4, 35.58], [0.02, 4.08, 34.4], [1.45, 3.23, 33.18], [0.02, 2.37, 31.91], [0.01, 4.05, 30.65], [1.42, 3.19, 29.44], [0.01, 2.41, 28.1], [0.03, 5.79, 37.83], [4.32, 4.93, 35.58], [4.32, 6.62, 34.4], [0.02, 5.76, 33.18], [4.31, 4.91, 31.92], [4.31, 6.6, 30.63], [0.0, 5.74, 29.43], [4.32, 4.93, 28.17], [4.32, 3.26, 37.83], [2.89, 2.4, 35.58], [2.88, 4.08, 34.4], [4.31, 3.23, 33.18], [2.89, 2.36, 31.9], [2.89, 4.07, 30.64], [4.34, 3.21, 29.41], [2.89, 2.37, 28.39], [2.89, 5.79, 37.83], [1.46, 4.93, 35.58], [1.45, 6.62, 34.4], [2.88, 5.76, 33.18], [1.46, 4.91, 31.91], [1.45, 6.58, 30.64], [2.89, 5.76, 29.42], [1.43, 4.83, 28.32], [1.46, 8.33, 37.83], [0.02, 7.47, 35.58], [0.02, 9.15, 34.4], [1.45, 8.3, 33.18], [0.02, 7.45, 31.91], [0.02, 9.15, 30.62], [1.47, 8.28, 29.45], [0.02, 7.47, 28.26], [0.03, 0.72, 37.83], [4.32, 10.01, 35.58], [4.32, 1.54, 34.4], [0.02, 0.69, 33.18], [4.32, 9.98, 31.91], [4.33, 1.51, 30.63], [0.04, 0.67, 29.34], [4.32, 9.98, 28.25], [4.32, 8.33, 37.83], [2.89, 7.47, 35.58], [2.88, 9.15, 34.4], [4.31, 8.3, 33.18], [2.88, 7.45, 31.91], [2.89, 9.14, 30.62], [4.29, 8.27, 29.39], [2.85, 7.38, 28.1], [2.89, 0.72, 37.83], [1.46, 10.01, 35.58], [1.45, 1.54, 34.4], [2.88, 0.69, 33.18], [1.45, 9.98, 31.9], [1.43, 1.5, 30.61], [2.87, 0.65, 29.41], [1.44, 9.87, 28.04]], "relaxed_positions_A": [[0.67, 5.76, 6.97], [3.66, 7.59, 7.47], [2.81, 5.47, 7.4], [4.09, 3.31, 7.58], [2.74, 2.13, 8.46], [5.56, 7.08, 8.25], [1.36, 0.71, 8.78], [2.85, 8.9, 9.23], [1.98, 3.94, 9.27], [4.51, 5.69, 9.54], [1.66, 6.86, 9.55], [5.19, 8.66, 9.65], [5.44, 3.56, 9.59], [4.03, 1.36, 9.96], [0.09, 0.33, 10.59], [2.76, 5.37, 10.72], [1.78, 9.39, 11.36], [0.08, 7.26, 11.6], [0.68, 2.16, 11.56], [3.95, 3.88, 11.8], [1.1, 5.12, 12.0], [3.49, 6.89, 12.07], [2.97, 1.73, 12.14], [4.63, 9.8, 12.37], [2.86, 8.69, 13.06], [0.0, 3.62, 13.06], [1.12, 7.6, 13.72], [2.77, 5.47, 14.01], [2.21, 0.37, 14.04], [4.6, 2.17, 14.22], [1.74, 3.33, 14.31], [5.07, 5.13, 14.48], [5.63, 0.03, 14.52], [3.98, 8.05, 14.8], [0.0, 6.96, 15.47], [2.86, 1.88, 15.47], [1.74, 5.86, 16.13], [0.09, 3.74, 16.41], [0.65, 8.78, 16.45], [3.98, 0.43, 16.63], [1.12, 1.59, 16.71], [3.52, 3.39, 16.89], [2.95, 8.44, 16.93], [4.6, 6.31, 17.21], [2.86, 5.22, 17.88], [0.0, 0.14, 17.88], [1.12, 4.12, 18.54], [2.77, 2.0, 18.82], [2.21, 7.04, 18.86], [4.6, 8.84, 19.04], [1.74, 10.0, 19.12], [5.07, 1.65, 19.3], [5.63, 6.7, 19.34], [3.98, 4.57, 19.62], [0.0, 3.48, 20.28], [2.86, 8.55, 20.28], [1.67, 2.28, 20.95], [0.1, 0.28, 21.23], [0.74, 5.3, 21.2], [3.97, 7.18, 21.58], [1.1, 8.31, 21.47], [3.5, 10.04, 21.71], [3.0, 4.94, 22.03], [4.62, 2.75, 22.06], [2.81, 1.69, 22.67], [0.1, 6.81, 22.57], [1.14, 0.53, 23.53], [2.95, 8.64, 23.58], [2.08, 3.41, 23.68], [4.97, 5.18, 23.79], [1.95, 6.57, 23.71], [5.22, 8.15, 24.29], [5.64, 2.95, 24.16], [4.06, 0.91, 24.31], [-0.01, 9.92, 25.43], [2.89, 1.24, 26.05], [1.42, 8.01, 26.9], [0.5, 6.17, 25.49], [0.08, 4.13, 26.95], [4.37, 6.61, 27.06], [1.45, 3.24, 37.84], [0.02, 2.38, 35.59], [0.02, 4.07, 34.41], [1.44, 3.21, 33.19], [0.02, 2.36, 31.93], [0.01, 4.04, 30.65], [1.42, 3.18, 29.45], [0.01, 2.41, 28.17], [0.02, 5.78, 37.84], [4.31, 4.92, 35.59], [4.31, 6.6, 34.41], [0.01, 5.75, 33.19], [4.31, 4.91, 31.92], [4.3, 6.6, 30.63], [0.01, 5.74, 29.42], [4.29, 4.9, 28.18], [4.32, 3.24, 37.84], [2.88, 2.38, 35.59], [2.88, 4.07, 34.41], [4.31, 3.21, 33.19], [2.88, 2.36, 31.93], [2.89, 4.06, 30.66], [4.34, 3.21, 29.41], [2.89, 2.35, 28.41], [2.88, 5.78, 37.84], [1.45, 4.92, 35.59], [1.45, 6.6, 34.41], [2.88, 5.75, 33.19], [1.44, 4.9, 31.93], [1.46, 6.58, 30.67], [2.88, 5.75, 29.41], [1.43, 4.8, 28.33], [1.45, 8.32, 37.84], [0.02, 7.46, 35.59], [0.02, 9.14, 34.41], [1.44, 8.29, 33.19], [0.01, 7.44, 31.92], [0.02, 9.16, 30.63], [1.46, 8.28, 29.46], [0.03, 7.46, 28.29], [0.02, 0.71, 37.84], [4.31, 9.99, 35.59], [4.31, 1.53, 34.41], [0.01, 0.68, 33.19], [4.31, 9.98, 31.92], [4.32, 1.53, 30.64], [0.04, 0.66, 29.35], [4.31, 9.99, 28.27], [4.32, 8.32, 37.84], [2.88, 7.46, 35.59], [2.88, 9.14, 34.41], [4.31, 8.29, 33.19], [2.88, 7.44, 31.91], [2.89, 9.15, 30.64], [4.28, 8.28, 29.39], [2.85, 7.39, 28.14], [2.88, 0.71, 37.84], [1.45, 9.99, 35.59], [1.45, 1.53, 34.41], [2.88, 0.68, 33.19], [1.45, 9.98, 31.92], [1.43, 1.5, 30.64], [2.86, 0.64, 29.41], [1.44, 9.84, 28.05]], "largest_force_eV_per_A": 0.04}, "notes_on_the_results": {"warnings": ["LaInO₃'s bare levels, and so the dipole, are those of its partly filled plane, and may be far from a real surface's. So may the line-up, where the crystals hardly bond.", "The joined cell has rearranged, moving an atom of In in LaInO₃ by 4.0 Å, and another search could end elsewhere.", "The crystals have begun to react or mix, and the values include that. These atoms have lost at least half of their shortest bonds to their own crystal, and are bonded to the other: 1 In of LaInO₃ (from O to Ti) and 2 O of LaInO₃ (from In to Ti)."]}, "run_times": ["structure search with the learned potential PET-MAD and D3 (144 atoms): 430 s on 16 vCPUs (AMD EPYC).", "r²SCAN+rVV10 potentials and edges of a bulk crystal in our DFT code (20 atoms): 13 s on 16 vCPUs (AMD EPYC).", "HSE06 band edges of a bulk crystal in our DFT code (20 atoms): 16 s on 60 vCPUs (AMD EPYC).", "r²SCAN+rVV10 relaxation of a slab in our DFT code, 5 runs (64 to 144 atoms): 29 to 504 s each on 16 vCPUs (AMD EPYC).", "r²SCAN+rVV10 single point of a slab in our DFT code, 5 runs (64 to 144 atoms): 20 to 375 s each on 16 vCPUs (AMD EPYC, Intel Xeon)."]}